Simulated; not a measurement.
{"series": "Local modes of Nb_Hf–Si_Hf in monoclinic HfO₂, by charge", "what_changes": "the charge", "about": "These values are gathered from the members' own records, and the series may have further members that aren't given here. A pair of members is compared in the methods that have both. The methods disagree on it if two put it in opposite orders, each by more than any stated margin, and it's otherwise too close to tell if one is within that margin. Signs are counted likewise. A percentage is null where the mean size is within the margin. Agreement between methods doesn't show that they're right.", "quantities": [{"quantity": "the harmonic wavenumber of the highest local vibrational mode of the defect's light atoms and their neighbours, in cm⁻¹", "methods_and_checks": ["Plane-wave PAW DFT in VASP, by finite displacements, in cells of 64 to 224 sites. Each method relaxes the defect itself, on one fixed lattice. A mode counts as local only outside the host's phonon bands, so a defect with none may still vibrate faster than one whose mode lies in a gap between them. Another method's value is for the mode that is highest in r²SCAN, though it may not be that method's own highest. It's r²SCAN's value times their ratio, which may be from a smaller cell or fewer k-points. A small v is a vacancy. For modes of heavier atoms, r²SCAN passed a check against 45 measured lines in semiconductors, with none in an oxide. It found no mode for one. Its harmonic values of the rest were 2.0% off on average and 9% at worst, and its changes between defects in one host were 8% off, with the right sign in 269 of the 270 that were over 3%. HSE06 was about 2% off, and PBEsol and RPBE 3 to 4% too low."], "members": [{"member": "-1", "note": "In r²SCAN no such mode was found."}, {"member": "0", "note": "In r²SCAN it lies 15% above the host's phonon bands. The light atom with the largest share is Si (18%), which is nearest to O at 1.64 Å and O at 1.66 Å.", "r²SCAN": 945.0, "HSE06": 944.0, "PBEsol": 911.0, "RPBE": 925.0}, {"member": "+1", "note": "In r²SCAN it lies 15% above the host's phonon bands. The light atom with the largest share is Si (18%), which is nearest to O at 1.64 Å and O at 1.66 Å.", "r²SCAN": 947.0, "HSE06": 947.0, "PBEsol": 914.0, "RPBE": 929.0}], "agreement": {"margin": 10.0, "all methods": {"on_each_member's_sign": {"agree": 2, "disagree": 0}, "on_each_pair's_order": {"agree": 0, "disagree": 0, "too_close_to_tell": 1}}, "HSE06 against r²SCAN": {"on_each_member's_sign": {"agree": 2, "disagree": 0}, "on_each_pair's_order": {"agree": 0, "disagree": 0, "too_close_to_tell": 1}, "mean_difference": -0.5, "mean_absolute_difference_as_percent_of_the_mean_size": 0.1, "mean_absolute_difference_in_changes_between_members_as_percent_of_their_mean_size": null}, "PBEsol against r²SCAN": {"on_each_member's_sign": {"agree": 2, "disagree": 0}, "on_each_pair's_order": {"agree": 0, "disagree": 0, "too_close_to_tell": 1}, "mean_difference": -33.5, "mean_absolute_difference_as_percent_of_the_mean_size": 3.5, "mean_absolute_difference_in_changes_between_members_as_percent_of_their_mean_size": null}, "RPBE against r²SCAN": {"on_each_member's_sign": {"agree": 2, "disagree": 0}, "on_each_pair's_order": {"agree": 0, "disagree": 0, "too_close_to_tell": 1}, "mean_difference": -19.0, "mean_absolute_difference_as_percent_of_the_mean_size": 2.0, "mean_absolute_difference_in_changes_between_members_as_percent_of_their_mean_size": null}}}]}